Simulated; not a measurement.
{"series": "Adsorption of ZnEt2 on H-ended (100) faces", "what_changes": "the semiconductor", "about": "These values are gathered from the members' own records, and the series may have further members that aren't given here. A pair of members is compared in the methods that have both. The methods disagree on it if two put it in opposite orders, each by more than any stated margin, and it's otherwise too close to tell if one is within that margin. Signs are counted likewise. A percentage is null where the mean size is within the margin. Agreement between methods doesn't show that they're right.", "quantities": [{"quantity": "adsorption energy, in eV", "methods_and_checks": ["Plane-wave PAW DFT, with one adsorbate in a periodic slab's cell. A learned potential proposed the poses, r²SCAN+rVV10 relaxed the best, and the other functionals took its lowest structure, which they relaxed again on metals and left as it was elsewhere, so another form may be lower in them. Each value is for the lowest structure found in which the adsorbate stays whole, counted from the clean slab and the free adsorbate, and is negative for binding. A member that reacted in every start, or in effect in its lowest structure, is missing. Reactions weren't searched for and no barrier was calculated, so a member with no remark on a lower product may be only metastable too. Members can also differ in their cell, as each one's coverage shows, and unlike surfaces in their slab's thickness and in how fully they're ended."], "members": [{"member": "diamond(100)-(2×1), with one H on each dimer atom", "note": "1.0 per nm²; no bond to the surface; its class is unchecked against measurements", "r²SCAN+rVV10": -0.51, "rev-vdW-DF2": -0.42, "RPBE-D3": -0.54, "HSE06-D3": -0.55, "ωB97M-V": -0.6}, {"member": "Si₀.₅Ge₀.₅(100)-(2×1), with one H on each dimer atom", "note": "0.8 per nm²; no bond to the surface; the search also met a lower product of a reaction, at -1.01 eV in r²SCAN+rVV10; its class is unchecked against measurements", "r²SCAN+rVV10": -0.55, "rev-vdW-DF2": -0.46, "RPBE-D3": -0.55, "HSE06-D3": -0.67, "ωB97M-V": -0.59}, {"member": "Ge(100)-(2×1), with one H on each dimer atom", "note": "0.8 per nm²; no bond to the surface; the search also met a lower product of a reaction, at -0.81 eV in r²SCAN+rVV10; its class is unchecked against measurements", "r²SCAN+rVV10": -0.58, "rev-vdW-DF2": -0.46, "RPBE-D3": -0.57, "HSE06-D3": -0.69, "ωB97M-V": -0.61}, {"member": "GaAs(100)-(2×2), ending in As dimers with one H each", "note": "0.8 per nm²; Zn partly bonded to the surface's As at 2.95 Å; its class is unchecked against measurements", "r²SCAN+rVV10": -0.73, "rev-vdW-DF2": -0.56, "RPBE-D3": -0.72, "HSE06-D3": -0.88, "ωB97M-V": -0.76}, {"member": "InP(100)-(2×2), ending in P dimers with one H each", "note": "0.7 per nm²; Zn partly bonded to the surface's P at 2.94 Å; its class is unchecked against measurements", "r²SCAN+rVV10": -0.83, "rev-vdW-DF2": -0.65, "RPBE-D3": -0.8, "HSE06-D3": -0.94, "ωB97M-V": -0.87}], "agreement": {"margin": 0.05, "all methods": {"on_each_member's_sign": {"agree": 5, "disagree": 0}, "on_each_pair's_order": {"agree": 7, "disagree": 0, "too_close_to_tell": 3}}, "rev-vdW-DF2 against r²SCAN+rVV10": {"on_each_member's_sign": {"agree": 5, "disagree": 0}, "on_each_pair's_order": {"agree": 7, "disagree": 0, "too_close_to_tell": 3}, "mean_difference": 0.13, "mean_absolute_difference_as_percent_of_the_mean_size": 20.3, "mean_absolute_difference_in_changes_between_members_as_percent_of_their_mean_size": 31.7}, "RPBE-D3 against r²SCAN+rVV10": {"on_each_member's_sign": {"agree": 5, "disagree": 0}, "on_each_pair's_order": {"agree": 7, "disagree": 0, "too_close_to_tell": 3}, "mean_difference": 0.004, "mean_absolute_difference_as_percent_of_the_mean_size": 2.5, "mean_absolute_difference_in_changes_between_members_as_percent_of_their_mean_size": 15.9}, "HSE06-D3 against r²SCAN+rVV10": {"on_each_member's_sign": {"agree": 5, "disagree": 0}, "on_each_pair's_order": {"agree": 8, "disagree": 0, "too_close_to_tell": 2}, "mean_difference": -0.106, "mean_absolute_difference_as_percent_of_the_mean_size": 16.6, "mean_absolute_difference_in_changes_between_members_as_percent_of_their_mean_size": 28.0}, "ωB97M-V against r²SCAN+rVV10": {"on_each_member's_sign": {"agree": 5, "disagree": 0}, "on_each_pair's_order": {"agree": 7, "disagree": 0, "too_close_to_tell": 3}, "mean_difference": -0.046, "mean_absolute_difference_as_percent_of_the_mean_size": 7.2, "mean_absolute_difference_in_changes_between_members_as_percent_of_their_mean_size": 15.9}}}]}